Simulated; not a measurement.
{"material": "Fd-3m MgAl₂O₄(110) on Fm-3m SrF₂(110)", "family": "junctions of semiconductors and insulators", "design": {"substrate": "SrF2", "film": "MgAl2O4", "fit": 1}, "method": "One abrupt interface between two stoichiometric slabs in vacuum, at 0 K, with the film strained to the substrate. Indices are on the axes of each space group's standard setting. Each crystal was relaxed beforehand in r²SCAN+rVV10 in VASP. The learned potential PET-MAD ranked its faces and endings, and with D3 chose the arrangement, and but for magnetic metals and some other magnets set the film's thinning and inner displacements and each slab's far face, which DFT holds as they are. r²SCAN+rVV10 in our DFT code (PAW, 480 eV, dipole correction) relaxed up to 6 Å on each side of the interface, and the same atoms of each slab alone, for up to three pairs of endings. The values are those of the pair with the highest work of separation less the cost of its two cuts, which is the potential's less what the bare slabs gain in DFT. Band edges are those of the unstrained bulk crystals in HSE06, plus any spin–orbit shift from r²SCAN in VASP, lined up by the atoms' potentials in each slab's middle, and followed to the interface along any field there.", "check_against_measurements": {"summary": "The valence offsets were compared with published measurements on 103 pairs, whatever face was measured, and the conduction offsets on 40, many of them derived from measured gaps. They were 0.91 and 0.93 eV off (root mean square). Half of the valence offsets were within 0.38 eV, but 19 missed by over 1 eV, and the worst by 3.9 eV. Sorted afterwards, those with a face that is said to be made neutral by a partly filled plane, or with a warning of a field, did no better than predicting no change, and those with a gap of over 6 eV were about 1.2 eV off. The work and the dipole are unchecked. About a fifth of the library was added after this comparison: most of its magnets, ordered alloys and semimetals, every crystal of over 24 atoms, and those with Pr, Nd or a noble gas.", "properties": {"valence offset": {"bar": "missed, with a mean error in a change of 0.92 eV, against a bar of 0.35 and 1.76 for predicting no change", "least_change_taken_as_resolved": "0.95 eV"}, "conduction offset": {"bar": "missed, with a mean error in a change of 0.70 eV, against a bar of 0.35 and 1.42 for predicting no change", "least_change_taken_as_resolved": "0.95 eV"}}}, "known_limit": "Our DFT code often warns that a k-mesh, which is shifted off Γ, lacks the crystal's symmetry. For 107 bulk crystals with that warning, the HSE06 gaps were within 0.1 eV of VASP's. Its effect on the slabs is untested.", "warnings": ["Nothing tests how far the two crystals would react in time, or whether this interface could be grown. Other faces, endings or oxygen contents can give very different values."], "caution": "Some of these results are doubtful; see the notes after them.", "substrate": {"formula": "SrF2", "space_group": "Fm-3m", "lattice_lengths_A": [5.774, 5.774, 5.774], "face": "(110)", "cells_in_the_ending": 1, "outer_planes_before_relaxing": "SrF₂, SrF₂ at 2.0 Å", "on_the_relaxed_bare_face": "each element's outermost atom lies at a depth of 0.0 Å for F and 0.1 Å for Sr", "hse06_gap_eV": 9.07, "r2scan_rvv10_gap_without_spin_orbit_coupling_eV": 7.5, "spin_orbit_coupling_included": true, "bare_ionisation_energy_eV": 8.59, "bare_electron_affinity_eV": -0.48}, "film": {"formula": "MgAl2O4", "space_group": "Fd-3m", "lattice_lengths_A": [8.062, 8.062, 8.062], "face": "(110)", "cells_in_the_ending": 1, "outer_planes_before_relaxing": "AlO, O at 0.3 Å, Mg₂Al₂O₄ at 1.6 Å, Al₂O₂ at 2.9 Å (the cut goes through a plane of Al₂O₂, and leaves it partly filled, with AlO)", "on_the_relaxed_bare_face": "each element's outermost atom lies at a depth of 0.0 Å for O, 0.3 Å for Al and 1.2 Å for Mg", "note": "The lattice lengths are the unstrained crystal's, and the bare levels the strained film's.", "hse06_gap_eV": 7.27, "r2scan_rvv10_gap_without_spin_orbit_coupling_eV": 6.22, "spin_orbit_coupling_included": false, "bare_ionisation_energy_eV": 8.0, "bare_electron_affinity_eV": 0.73}, "fit": "1 cell of MgAl₂O₄(110) on 2 of SrF₂(110), with [1-10] along [001], in 47.1 Å² and 152 atoms; the film is strained by +1.3% and +1.3% in the plane and −0.6% along its normal", "values": {"valence_offset_eV": 1.93, "conduction_offset_eV": 0.13, "work_of_separation_J_per_m2": 1.05, "shortest_distance_across_A": 1.8, "interface_dipole_eV": 1.34, "alignment": "between types I and II, as the two conduction edges are nearly level"}, "standard_errors": {}, "definitions": {"valence_offset_eV": "The film's valence edge less the substrate's.", "conduction_offset_eV": "The film's conduction edge less the substrate's.", "work_of_separation_J_per_m2": "The energy to part the interface into two relaxed slabs, with the film still strained.", "shortest_distance_across_A": "The shortest distance between an atom of the substrate and one of the film.", "interface_dipole_eV": "How far joining raises the film's levels against the substrate's, from where a common vacuum level puts them."}, "search": ["the learned potential PET-MAD, with D3's dispersion, relaxed 32 placings, and has a work of separation of 1.10 J/m² for this one", "SrF₂ ends, before relaxing and in one cell of its face, in SrF₂, SrF₂ at 2.0 Å", "MgAl₂O₄ ends, before relaxing and in one cell of its face, in AlO, O at 0.3 Å, Mg₂Al₂O₄ at 1.6 Å, Al₂O₂ at 2.9 Å (the cut goes through a plane of Al₂O₂, and leaves it partly filled, with AlO)"], "other_endings": [], "bonding": "shortest distance across 1.80 Å (Al–F, the film's atom first); contacts within 1.17 times their covalent radii and 0.7 Å of both atoms' shortest: Al–F 2.1 per nm² at 1.80 Å, O–Sr 4.2 per nm² at 2.39–2.52 Å", "structure": {"cell_A": [[0.0, 5.774, 0.0], [-8.165, 0.0, 0.0], [0.0, 0.0, 51.84]], "symbols": "Sr F F Sr F F Sr F F Sr F F Sr F F Sr F F Sr F F Sr F F Sr F F Sr F F Sr F F Sr F F Sr F F Sr F F Sr F F Sr F F Sr F F Sr F F O Al O Mg Mg Al Al O O O O O O Al Al O O Mg Mg Al Al O O O O O O Al Al O O Mg Mg Al Al O O O O O O Al Al O O Mg Mg Al Al O O O O O O Al Al O O Mg Mg Al Al O O O O O O Al Al O O Mg Mg Al Al O O O O O O Al Al O O Mg Mg Al Al O O O O O Al O", "substrate_atoms": 54, "positions_from_the_learned_potential_A": [[-4.08, 5.77, 6.89], [-2.04, 1.35, 6.76], [-2.04, 4.42, 6.75], [-2.04, 2.89, 8.71], [-4.08, 4.33, 8.8], [-4.08, 1.45, 8.8], [-4.08, 0.0, 10.84], [-2.04, 1.45, 10.8], [-2.04, 4.33, 10.8], [-2.04, 2.89, 12.86], [-4.08, 4.33, 12.86], [-4.08, 1.44, 12.86], [-4.08, 0.0, 14.9], [-2.04, 1.44, 14.9], [-2.04, 4.33, 14.9], [-2.04, 2.89, 16.94], [-4.08, 4.33, 16.94], [-4.08, 1.44, 16.94], [-4.09, 5.77, 18.95], [-2.04, 1.45, 18.98], [-2.03, 4.35, 19.01], [-2.03, 2.93, 21.05], [-4.19, 4.35, 21.03], [-4.08, 1.53, 20.93], [-3.97, 0.13, 22.9], [-2.01, 1.48, 22.98], [-2.09, 4.43, 22.95], [-0.0, 5.77, 6.89], [-6.12, 1.35, 6.76], [-6.12, 4.42, 6.75], [-6.13, 2.89, 8.71], [-8.16, 4.33, 8.8], [-8.16, 1.45, 8.8], [-0.0, 0.0, 10.84], [-6.12, 1.45, 10.8], [-6.12, 4.33, 10.8], [-6.12, 2.89, 12.86], [0.0, 4.33, 12.86], [0.0, 1.44, 12.86], [0.0, 0.0, 14.9], [-6.12, 1.44, 14.9], [-6.12, 4.33, 14.9], [-6.12, 2.89, 16.94], [0.0, 4.33, 16.94], [0.0, 1.44, 16.94], [-8.16, 0.01, 18.97], [-6.13, 1.44, 19.0], [-6.14, 4.31, 18.99], [-6.14, 2.84, 21.06], [-8.07, 4.35, 21.1], [-0.0, 1.46, 20.99], [-0.14, 0.02, 23.02], [-6.18, 1.33, 23.09], [-5.97, 4.39, 23.62], [-4.37, 4.88, 45.09], [-5.99, 4.84, 44.62], [-7.81, 4.83, 44.69], [-2.93, 4.84, 43.76], [-5.0, 1.94, 43.45], [-8.11, 3.53, 43.35], [-8.11, 0.36, 43.34], [-6.17, 0.42, 43.41], [-1.71, 0.56, 43.42], [-6.15, 3.47, 43.43], [-1.71, 3.33, 43.42], [-7.84, 4.83, 42.07], [-8.08, 1.95, 42.36], [-1.92, 1.95, 42.23], [-5.93, 4.83, 41.97], [-4.05, 4.83, 41.97], [-3.81, 1.94, 41.97], [-6.98, 1.94, 40.69], [-0.95, 4.83, 40.62], [-3.88, 0.5, 40.68], [-3.89, 3.39, 40.68], [-2.0, 3.21, 40.67], [-5.83, 3.53, 40.65], [-2.0, 0.68, 40.67], [-5.83, 0.36, 40.64], [-3.8, 1.94, 39.41], [-4.03, 4.83, 39.41], [-5.96, 4.83, 39.26], [-1.87, 1.94, 39.26], [-8.11, 1.94, 39.11], [-7.88, 4.83, 39.11], [-2.88, 4.83, 37.84], [-4.95, 1.94, 37.84], [-8.0, 3.39, 37.84], [-8.0, 0.5, 37.84], [-6.08, 0.34, 37.84], [-1.75, 0.65, 37.84], [-6.08, 3.54, 37.84], [-1.75, 3.23, 37.84], [-7.88, 4.83, 36.57], [-8.11, 1.94, 36.57], [-1.87, 1.94, 36.43], [-5.95, 4.83, 36.43], [-4.03, 4.83, 36.28], [-3.8, 1.94, 36.28], [-6.96, 1.94, 35.01], [-0.87, 4.83, 35.01], [-3.91, 0.5, 35.01], [-3.91, 3.39, 35.01], [-1.99, 3.23, 35.01], [-5.84, 3.54, 35.01], [-1.99, 0.66, 35.01], [-5.83, 0.34, 35.01], [-3.8, 1.94, 33.74], [-4.03, 4.83, 33.74], [-5.96, 4.83, 33.59], [-1.87, 1.94, 33.59], [-8.11, 1.94, 33.45], [-7.88, 4.83, 33.45], [-2.88, 4.83, 32.18], [-4.95, 1.94, 32.18], [-8.0, 3.39, 32.18], [-8.0, 0.5, 32.18], [-6.08, 0.34, 32.18], [-1.75, 0.65, 32.18], [-6.08, 3.54, 32.18], [-1.75, 3.23, 32.18], [-7.88, 4.83, 30.91], [-8.11, 1.94, 30.91], [-1.87, 1.94, 30.76], [-5.95, 4.83, 30.76], [-4.03, 4.83, 30.61], [-3.8, 1.94, 30.61], [-6.96, 1.95, 29.32], [-0.96, 4.83, 29.42], [-3.89, 0.51, 29.35], [-3.9, 3.38, 29.34], [-2.01, 3.22, 29.35], [-5.82, 3.53, 29.36], [-2.0, 0.68, 29.36], [-5.83, 0.35, 29.39], [-3.82, 1.95, 28.03], [-4.04, 4.84, 28.08], [-5.92, 4.82, 28.02], [-1.93, 2.02, 27.81], [-8.08, 2.03, 27.67], [-7.84, 4.79, 27.97], [-2.91, 4.96, 26.41], [-4.9, 1.73, 26.41], [-8.11, 3.57, 26.64], [-8.1, 0.4, 26.79], [-6.26, 0.41, 26.72], [-1.67, 0.63, 26.64], [-6.03, 3.51, 26.45], [-1.73, 3.4, 26.59], [-7.86, 4.94, 25.36], [-5.96, 4.95, 25.32], [-4.34, 5.74, 25.27]], "relaxed_positions_A": [[-4.08, 5.77, 6.89], [-2.04, 1.35, 6.76], [-2.04, 4.42, 6.75], [-2.04, 2.89, 8.71], [-4.08, 4.33, 8.8], [-4.08, 1.45, 8.8], [-4.08, 0.0, 10.84], [-2.04, 1.45, 10.8], [-2.04, 4.33, 10.8], [-2.04, 2.89, 12.86], [-4.08, 4.33, 12.86], [-4.08, 1.44, 12.86], [-4.08, 0.0, 14.9], [-2.04, 1.44, 14.9], [-2.04, 4.33, 14.9], [-2.04, 2.89, 16.94], [-4.08, 4.33, 16.94], [-4.08, 1.44, 16.94], [-4.09, 5.78, 18.96], [-2.04, 1.45, 18.96], [-2.04, 4.35, 18.99], [-2.03, 2.94, 21.04], [-4.19, 4.36, 21.01], [-4.08, 1.53, 20.91], [-3.97, 0.13, 22.89], [-2.02, 1.49, 22.96], [-2.08, 4.45, 22.91], [-0.0, 5.77, 6.89], [-6.12, 1.35, 6.76], [-6.12, 4.42, 6.75], [-6.13, 2.89, 8.71], [-8.16, 4.33, 8.8], [-8.16, 1.45, 8.8], [-0.0, 0.0, 10.84], [-6.12, 1.45, 10.8], [-6.12, 4.33, 10.8], [-6.12, 2.89, 12.86], [0.0, 4.33, 12.86], [0.0, 1.44, 12.86], [0.0, 0.0, 14.9], [-6.12, 1.44, 14.9], [-6.12, 4.33, 14.9], [-6.12, 2.89, 16.94], [0.0, 4.33, 16.94], [0.0, 1.44, 16.94], [-8.16, 0.01, 18.98], [-6.13, 1.45, 18.99], [-6.14, 4.32, 18.98], [-6.14, 2.85, 21.06], [-8.07, 4.36, 21.08], [-0.01, 1.47, 20.97], [-0.14, 0.04, 23.03], [-6.18, 1.34, 23.05], [-5.97, 4.39, 23.59], [-4.36, 4.88, 45.09], [-5.98, 4.84, 44.62], [-7.8, 4.83, 44.69], [-2.92, 4.83, 43.76], [-4.99, 1.93, 43.45], [-8.1, 3.52, 43.35], [-8.1, 0.36, 43.34], [-6.16, 0.41, 43.41], [-1.7, 0.56, 43.42], [-6.14, 3.47, 43.43], [-1.7, 3.33, 43.42], [-7.82, 4.82, 42.07], [-8.07, 1.95, 42.36], [-1.91, 1.94, 42.23], [-5.92, 4.83, 41.97], [-4.04, 4.83, 41.97], [-3.8, 1.94, 41.97], [-6.97, 1.94, 40.69], [-0.94, 4.83, 40.62], [-3.87, 0.5, 40.68], [-3.87, 3.39, 40.68], [-1.99, 3.21, 40.67], [-5.81, 3.52, 40.65], [-1.99, 0.67, 40.67], [-5.81, 0.36, 40.64], [-3.79, 1.94, 39.41], [-4.02, 4.83, 39.41], [-5.94, 4.83, 39.26], [-1.86, 1.94, 39.26], [-8.1, 1.94, 39.11], [-7.87, 4.83, 39.11], [-2.86, 4.83, 37.84], [-4.94, 1.94, 37.84], [-7.98, 3.38, 37.84], [-7.99, 0.5, 37.84], [-6.06, 0.34, 37.84], [-1.74, 0.65, 37.84], [-6.07, 3.54, 37.84], [-1.74, 3.22, 37.84], [-7.87, 4.83, 36.57], [-8.1, 1.94, 36.57], [-1.86, 1.94, 36.43], [-5.94, 4.83, 36.43], [-4.02, 4.83, 36.28], [-3.79, 1.94, 36.28], [-6.95, 1.94, 35.01], [-0.86, 4.83, 35.01], [-3.9, 0.5, 35.01], [-3.9, 3.38, 35.01], [-1.98, 3.23, 35.01], [-5.83, 3.54, 35.01], [-1.98, 0.66, 35.01], [-5.82, 0.34, 35.01], [-3.79, 1.94, 33.74], [-4.02, 4.83, 33.74], [-5.94, 4.83, 33.59], [-1.86, 1.94, 33.59], [-8.1, 1.94, 33.45], [-7.87, 4.83, 33.45], [-2.86, 4.83, 32.18], [-4.94, 1.94, 32.18], [-7.98, 3.38, 32.18], [-7.99, 0.5, 32.18], [-6.06, 0.34, 32.18], [-1.74, 0.65, 32.18], [-6.07, 3.54, 32.18], [-1.74, 3.22, 32.18], [-7.87, 4.83, 30.91], [-8.1, 1.94, 30.91], [-1.86, 1.94, 30.76], [-5.94, 4.83, 30.76], [-4.02, 4.83, 30.61], [-3.79, 1.94, 30.61], [-6.95, 1.95, 29.32], [-0.95, 4.82, 29.42], [-3.88, 0.5, 29.35], [-3.89, 3.38, 29.34], [-2.0, 3.21, 29.34], [-5.81, 3.53, 29.36], [-1.99, 0.68, 29.35], [-5.82, 0.35, 29.38], [-3.81, 1.94, 28.02], [-4.03, 4.84, 28.06], [-5.92, 4.82, 28.01], [-1.92, 2.0, 27.8], [-8.07, 2.02, 27.67], [-7.84, 4.78, 27.96], [-2.9, 4.95, 26.4], [-4.9, 1.72, 26.41], [-8.1, 3.55, 26.64], [-8.09, 0.4, 26.78], [-6.25, 0.4, 26.7], [-1.67, 0.62, 26.63], [-6.03, 3.5, 26.44], [-1.72, 3.38, 26.57], [-7.86, 4.93, 25.35], [-5.96, 4.93, 25.31], [-4.33, 5.7, 25.25]], "largest_force_eV_per_A": 0.051}, "notes_on_the_results": {"warnings": ["MgAl₂O₄'s bare levels, and so the dipole, are those of its partly filled plane, and may be far from a real surface's. So may the line-up, where the crystals hardly bond."]}, "run_times": ["structure search with the learned potential PET-MAD and D3 (152 atoms): 563 s on 16 vCPUs (AMD EPYC).", "r²SCAN+rVV10 potentials and edges of a bulk crystal in our DFT code, 2 runs (3 to 14 atoms): 4 to 8 s each on 16 vCPUs (AMD EPYC, Intel Xeon).", "HSE06 band edges of a bulk crystal in our DFT code, 2 runs (3 to 14 atoms): 9 to 11 s each on 16 vCPUs (Intel Xeon).", "r²SCAN+rVV10 relaxation of a slab in our DFT code, 3 runs (54 to 152 atoms): 19 to 282 s each on 16 vCPUs (AMD EPYC).", "r²SCAN+rVV10 single point of a slab in our DFT code, 3 runs (54 to 152 atoms): 43 to 219 s each on 16 vCPUs (AMD EPYC, Intel Xeon)."]}